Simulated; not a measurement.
{"material": "Amm2 KNbO₃(010) on I-42d MgSiAs₂(101)", "family": "junctions of semiconductors and insulators", "design": {"substrate": "MgSiAs2", "film": "KNbO3", "fit": 1}, "method": "One abrupt interface between two stoichiometric slabs in vacuum, at 0 K, with the film strained to the substrate. Indices are on the axes of each space group's standard setting. Each crystal was relaxed beforehand in r²SCAN+rVV10 in VASP. The learned potential PET-MAD ranked its faces and endings, and with D3 chose the arrangement, and but for magnetic metals and some other magnets set the film's thinning and inner displacements and each slab's far face, which DFT holds as they are. r²SCAN+rVV10 in our DFT code (PAW, 480 eV, dipole correction) relaxed up to 6 Å on each side of the interface, and the same atoms of each slab alone, for up to three pairs of endings. The values are those of the pair with the highest work of separation less the cost of its two cuts, which is the potential's less what the bare slabs gain in DFT. Band edges are those of the unstrained bulk crystals in HSE06, plus any spin–orbit shift from r²SCAN in VASP, lined up by the atoms' potentials in each slab's middle, and followed to the interface along any field there.", "check_against_measurements": {"summary": "The valence offsets were compared with published measurements on 103 pairs, whatever face was measured, and the conduction offsets on 40, many of them derived from measured gaps. They were 0.91 and 0.93 eV off (root mean square). Half of the valence offsets were within 0.38 eV, but 19 missed by over 1 eV, and the worst by 3.9 eV. Sorted afterwards, those with a face that is said to be made neutral by a partly filled plane, or with a warning of a field, did no better than predicting no change, and those with a gap of over 6 eV were about 1.2 eV off. The work and the dipole are unchecked. About a fifth of the library was added after this comparison: most of its magnets, ordered alloys and semimetals, every crystal of over 24 atoms, and those with Pr, Nd or a noble gas.", "properties": {"valence offset": {"bar": "missed, with a mean error in a change of 0.92 eV, against a bar of 0.35 and 1.76 for predicting no change", "least_change_taken_as_resolved": "0.95 eV"}, "conduction offset": {"bar": "missed, with a mean error in a change of 0.70 eV, against a bar of 0.35 and 1.42 for predicting no change", "least_change_taken_as_resolved": "0.95 eV"}}}, "known_limit": "Our DFT code often warns that a k-mesh, which is shifted off Γ, lacks the crystal's symmetry. For 107 bulk crystals with that warning, the HSE06 gaps were within 0.1 eV of VASP's. Its effect on the slabs is untested.", "warnings": ["Nothing tests how far the two crystals would react in time, or whether this interface could be grown. Other faces, endings or oxygen contents can give very different values."], "caution": "Some of these results are doubtful; see the notes after them.", "substrate": {"formula": "MgSiAs2", "space_group": "I-42d", "lattice_lengths_A": [5.901, 5.901, 10.67], "face": "(101)", "cells_in_the_ending": 2, "outer_planes_before_relaxing": "Mg, As at 0.6 Å, Mg at 1.3 Å, As₂ at 2.1 Å", "on_the_relaxed_bare_face": "each element's outermost atom lies at a depth of 0.0 Å for As, 0.6 Å for Mg and 2.1 Å for Si", "hse06_gap_eV": 1.76, "r2scan_rvv10_gap_without_spin_orbit_coupling_eV": 1.47, "spin_orbit_coupling_included": true, "bare_ionisation_energy_eV": 5.25, "bare_electron_affinity_eV": 3.5}, "film": {"formula": "KNbO3", "space_group": "Amm2", "lattice_lengths_A": [3.965, 5.683, 5.701], "face": "(010)", "cells_in_the_ending": 1, "outer_planes_before_relaxing": "O, KNbO at 1.4 Å, O₂ at 2.8 Å (the cut goes through a plane of O₂, and leaves it partly filled, with O)", "on_the_relaxed_bare_face": "each element's outermost atom lies at a depth of 0.0 Å for O, 0.9 Å for K and 1.4 Å for Nb", "note": "The lattice lengths are the unstrained crystal's, and the bare levels the strained film's.", "hse06_gap_eV": 3.29, "r2scan_rvv10_gap_without_spin_orbit_coupling_eV": 2.38, "spin_orbit_coupling_included": true, "bare_ionisation_energy_eV": 7.69, "bare_electron_affinity_eV": 4.4}, "fit": "3 cells of KNbO₃(010) on 2 of MgSiAs₂(101), with [001] along [010], in 71.9 Å² and 185 atoms; the film is strained by +3.5% and +2.5% in the plane and −1.4% along its normal", "values": {"valence_offset_eV": -3.17, "conduction_offset_eV": -1.63, "work_of_separation_J_per_m2": 0.95, "shortest_distance_across_A": 1.97, "interface_dipole_eV": -0.73, "alignment": "staggered (type II), with the lower conduction edge in KNbO₃ and the higher valence edge in MgSiAs₂"}, "standard_errors": {"valence_offset_eV": 0.2, "conduction_offset_eV": 0.2, "interface_dipole_eV": 0.2}, "definitions": {"valence_offset_eV": "The film's valence edge less the substrate's.", "conduction_offset_eV": "The film's conduction edge less the substrate's.", "work_of_separation_J_per_m2": "The energy to part the interface into two relaxed slabs, with the film still strained.", "shortest_distance_across_A": "The shortest distance between an atom of the substrate and one of the film.", "interface_dipole_eV": "How far joining raises the film's levels against the substrate's, from where a common vacuum level puts them.", "standard_errors": "Rough allowances for tied endings, a field in a slab, charge in r²SCAN's bands or a semimetal's gap on the k-mesh. They aren't statistical, and leave out the method's own error."}, "search": ["the learned potential PET-MAD, with D3's dispersion, relaxed 64 placings of 2 pairs of endings, and has a work of separation of 1.02 J/m² for this one", "MgSiAs₂(101) is made neutral by a partly filled outer plane, and ends, before relaxing and in 2 cells of its face, in Mg, As at 0.6 Å, Mg at 1.3 Å, As₂ at 2.1 Å", "KNbO₃ ends, before relaxing and in one cell of its face, in O, KNbO at 1.4 Å, O₂ at 2.8 Å (the cut goes through a plane of O₂, and leaves it partly filled, with O)"], "other_endings": ["in the same DFT with MgSiAs₂ ending in As, Mg₂ at 0.6 Å, As₂ at 1.5 Å, Si₂ at 1.9 Å, which ranks 0.15 J/m² behind: valence offset −3.33 eV, conduction offset −1.79 eV, dipole −0.59 eV and work of separation 0.90 J/m², with a bare ionisation energy of 4.95 eV for MgSiAs₂ and O–Mg nearest across (its joined cell's furthest atom, of As, moved 1.25 Å; less sure, for a field in a slab, charge in r²SCAN's own bands and a rearranged joined cell)"], "bonding": "shortest distance across 1.97 Å (O–Mg, the film's atom first); contacts within 1.17 times their covalent radii and 0.7 Å of both atoms' shortest: O–Mg 5.6 per nm² at 1.97–2.12 Å, Nb–As 1.4 per nm² at 2.93 Å, K–As 9.7 per nm² at 3.30–3.75 Å", "structure": {"cell_A": [[5.901, 0.0, 0.0], [0.0, 12.193, 0.0], [0.0, 0.0, 60.48]], "symbols": "Mg As Mg As As Si Si As As Si Si As As Mg Mg As As Mg Mg As As Si Si As As Si Si As As Mg Mg As As Mg Mg As As Si Si As As Si Si As As Mg Mg As As Mg Mg As As Si Si As As Si Si As As Mg Mg As As Mg Mg As As Si Si As As Si Si As As Mg As Mg O K Nb O O O K Nb O O O K Nb O O O K Nb O O O K Nb O O O K Nb O O O K Nb O O O K Nb O O O K Nb O O O K Nb O O O K Nb O O O K Nb O O O K Nb O O O K Nb O O O K Nb O O O K Nb O O O K Nb O O O K Nb O O O K Nb O O O K Nb O O O K Nb O O", "substrate_atoms": 80, "positions_from_the_learned_potential_A": [[0.7, 9.88, 7.94], [1.97, 11.89, 7.1], [0.47, 1.37, 8.37], [4.25, 9.48, 8.87], [1.63, 3.75, 8.68], [2.98, 11.47, 9.14], [0.31, 5.35, 9.71], [1.26, 7.45, 9.63], [4.25, 1.16, 9.9], [5.79, 9.17, 10.62], [3.0, 3.05, 10.49], [1.5, 10.92, 10.97], [4.38, 4.93, 11.01], [0.04, 0.71, 11.86], [2.86, 6.97, 11.71], [4.6, 8.71, 12.55], [1.71, 2.65, 12.45], [2.95, 10.63, 13.12], [0.0, 4.53, 13.12], [4.43, 0.42, 13.95], [1.48, 6.52, 13.95], [2.95, 2.2, 14.41], [0.0, 8.29, 14.41], [1.26, 10.17, 15.06], [4.21, 4.08, 15.06], [0.0, 12.06, 15.7], [2.95, 5.96, 15.7], [1.48, 1.64, 16.16], [4.43, 7.74, 16.16], [0.0, 3.63, 16.99], [2.95, 9.72, 16.99], [4.64, 11.6, 17.64], [1.69, 5.51, 17.64], [2.95, 1.29, 18.28], [0.0, 7.39, 18.28], [4.43, 3.28, 19.12], [1.48, 9.37, 19.12], [2.95, 5.05, 19.58], [0.0, 11.15, 19.58], [1.26, 0.84, 20.22], [4.21, 6.93, 20.22], [0.0, 2.72, 20.87], [2.95, 8.82, 20.87], [1.48, 4.5, 21.33], [4.43, 10.59, 21.33], [0.0, 6.48, 22.16], [2.95, 0.38, 22.16], [4.64, 2.27, 22.8], [1.69, 8.36, 22.8], [2.95, 4.15, 23.45], [0.0, 10.24, 23.45], [4.43, 6.13, 24.28], [1.48, 0.03, 24.28], [2.95, 7.91, 24.74], [0.0, 1.81, 24.74], [1.26, 3.69, 25.38], [4.21, 9.79, 25.38], [0.0, 5.57, 26.03], [2.95, 11.67, 26.03], [1.48, 7.35, 26.49], [4.43, 1.26, 26.49], [0.0, 9.34, 27.32], [2.95, 3.24, 27.32], [4.64, 5.13, 27.96], [1.7, 11.2, 27.95], [2.99, 7.05, 28.64], [5.87, 0.79, 28.66], [4.46, 9.05, 29.41], [1.36, 2.88, 29.43], [2.9, 10.74, 29.91], [0.02, 4.79, 29.92], [1.34, 6.58, 30.57], [4.2, 0.41, 30.66], [0.0, 8.45, 31.21], [3.29, 2.48, 30.57], [1.28, 10.43, 31.61], [4.47, 4.11, 31.67], [2.68, 5.93, 32.77], [4.63, 7.79, 32.96], [3.27, 9.94, 33.23], [1.97, 3.74, 53.38], [0.31, 1.76, 52.41], [3.05, 3.83, 51.99], [3.41, 1.7, 52.05], [1.84, 3.76, 50.61], [4.93, 3.73, 50.85], [3.18, 1.78, 49.27], [0.12, 3.89, 49.34], [0.29, 1.69, 49.32], [4.75, 3.75, 47.94], [1.8, 3.74, 47.92], [0.19, 1.78, 46.53], [3.05, 3.89, 46.53], [3.25, 1.69, 46.53], [1.8, 3.75, 45.14], [4.75, 3.74, 45.12], [3.14, 1.78, 43.73], [0.1, 3.89, 43.73], [0.3, 1.69, 43.73], [4.75, 3.75, 42.33], [1.8, 3.74, 42.32], [0.19, 1.78, 40.92], [3.05, 3.89, 40.92], [3.25, 1.69, 40.92], [1.77, 3.75, 39.53], [4.7, 3.72, 39.48], [3.16, 1.83, 38.18], [0.07, 3.88, 38.1], [0.32, 1.68, 38.13], [4.79, 3.67, 36.66], [1.72, 3.82, 36.73], [0.13, 1.46, 33.19], [3.04, 3.91, 35.47], [3.28, 1.84, 35.31], [2.21, 4.21, 33.87], [1.97, 7.81, 53.38], [0.31, 5.83, 52.41], [3.05, 7.9, 51.99], [3.41, 5.76, 52.05], [1.84, 7.82, 50.61], [4.93, 7.8, 50.85], [3.18, 5.85, 49.27], [0.12, 7.95, 49.34], [0.29, 5.75, 49.32], [4.75, 7.81, 47.94], [1.8, 7.81, 47.92], [0.19, 5.85, 46.53], [3.05, 7.96, 46.53], [3.25, 5.76, 46.53], [1.8, 7.81, 45.14], [4.75, 7.81, 45.12], [3.14, 5.85, 43.73], [0.1, 7.96, 43.73], [0.3, 5.76, 43.73], [4.75, 7.81, 42.33], [1.8, 7.81, 42.32], [0.19, 5.85, 40.92], [3.05, 7.96, 40.92], [3.25, 5.76, 40.92], [1.76, 7.83, 39.55], [4.72, 7.84, 39.48], [3.14, 5.85, 38.24], [0.11, 7.97, 38.11], [0.2, 5.74, 38.12], [4.8, 7.9, 36.67], [1.77, 7.72, 36.84], [0.18, 5.77, 35.2], [3.03, 7.79, 35.46], [3.52, 5.74, 35.61], [1.95, 7.29, 34.08], [1.97, 11.87, 53.38], [0.31, 9.89, 52.41], [3.05, 11.96, 51.99], [3.41, 9.83, 52.05], [1.84, 11.89, 50.61], [4.93, 11.86, 50.85], [3.18, 9.91, 49.27], [0.12, 12.02, 49.34], [0.29, 9.82, 49.32], [4.75, 11.88, 47.94], [1.8, 11.87, 47.92], [0.19, 9.91, 46.53], [3.05, 12.02, 46.53], [3.25, 9.82, 46.53], [1.8, 11.88, 45.14], [4.75, 11.87, 45.12], [3.14, 9.91, 43.73], [0.1, 12.02, 43.73], [0.3, 9.82, 43.73], [4.75, 11.88, 42.33], [1.8, 11.87, 42.32], [0.19, 9.91, 40.92], [3.05, 12.02, 40.92], [3.25, 9.82, 40.92], [1.79, 11.89, 39.47], [4.76, 11.9, 39.44], [3.15, 9.9, 38.11], [0.23, 12.03, 38.15], [0.32, 9.84, 38.09], [4.73, 11.86, 36.67], [1.69, 11.91, 36.5], [0.23, 9.87, 35.17], [3.3, 12.16, 35.51], [3.02, 9.71, 35.26], [3.86, 11.73, 33.81]], "relaxed_positions_A": [[0.7, 9.88, 7.94], [1.97, 11.89, 7.1], [0.47, 1.37, 8.37], [4.25, 9.48, 8.87], [1.63, 3.75, 8.68], [2.98, 11.47, 9.14], [0.31, 5.35, 9.71], [1.26, 7.45, 9.63], [4.25, 1.16, 9.9], [5.79, 9.17, 10.62], [3.0, 3.05, 10.49], [1.5, 10.92, 10.97], [4.38, 4.93, 11.01], [0.04, 0.71, 11.86], [2.86, 6.97, 11.71], [4.6, 8.71, 12.55], [1.71, 2.65, 12.45], [2.95, 10.63, 13.12], [0.0, 4.53, 13.12], [4.43, 0.42, 13.95], [1.48, 6.52, 13.95], [2.95, 2.2, 14.41], [0.0, 8.29, 14.41], [1.26, 10.17, 15.06], [4.21, 4.08, 15.06], [0.0, 12.06, 15.7], [2.95, 5.96, 15.7], [1.48, 1.64, 16.16], [4.43, 7.74, 16.16], [0.0, 3.63, 16.99], [2.95, 9.72, 16.99], [4.64, 11.6, 17.64], [1.69, 5.51, 17.64], [2.95, 1.29, 18.28], [0.0, 7.39, 18.28], [4.43, 3.28, 19.12], [1.48, 9.37, 19.12], [2.95, 5.05, 19.58], [0.0, 11.15, 19.58], [1.26, 0.84, 20.22], [4.21, 6.93, 20.22], [0.0, 2.72, 20.87], [2.95, 8.82, 20.87], [1.48, 4.5, 21.33], [4.43, 10.59, 21.33], [0.0, 6.48, 22.16], [2.95, 0.38, 22.16], [4.64, 2.27, 22.8], [1.69, 8.36, 22.8], [2.95, 4.15, 23.45], [0.0, 10.24, 23.45], [4.43, 6.13, 24.28], [1.48, 0.03, 24.28], [2.95, 7.91, 24.74], [0.0, 1.81, 24.74], [1.26, 3.69, 25.38], [4.21, 9.79, 25.38], [0.0, 5.57, 26.03], [2.95, 11.67, 26.03], [1.48, 7.35, 26.49], [4.43, 1.26, 26.49], [0.0, 9.34, 27.32], [2.95, 3.24, 27.32], [4.63, 5.14, 27.97], [1.69, 11.23, 27.95], [2.98, 7.05, 28.62], [5.84, 0.81, 28.66], [4.43, 9.05, 29.42], [1.34, 2.9, 29.46], [2.88, 10.78, 29.92], [0.0, 4.82, 29.93], [1.35, 6.6, 30.58], [4.2, 0.43, 30.71], [-0.01, 8.47, 31.2], [3.29, 2.51, 30.56], [1.26, 10.44, 31.62], [4.5, 4.12, 31.68], [2.69, 5.9, 32.74], [4.66, 7.79, 32.99], [3.24, 9.93, 33.2], [2.01, 3.74, 53.36], [0.34, 1.76, 52.39], [3.08, 3.82, 51.97], [3.45, 1.69, 52.02], [1.87, 3.75, 50.58], [4.96, 3.73, 50.83], [3.21, 1.78, 49.25], [0.15, 3.88, 49.31], [0.33, 1.68, 49.29], [4.78, 3.74, 47.92], [1.84, 3.74, 47.9], [0.22, 1.78, 46.51], [3.08, 3.89, 46.51], [3.28, 1.69, 46.51], [1.83, 3.74, 45.11], [4.79, 3.74, 45.1], [3.18, 1.78, 43.7], [0.13, 3.89, 43.7], [0.33, 1.69, 43.7], [4.78, 3.74, 42.31], [1.84, 3.74, 42.3], [0.22, 1.78, 40.9], [3.08, 3.89, 40.9], [3.28, 1.69, 40.9], [1.8, 3.76, 39.53], [4.72, 3.71, 39.48], [3.17, 1.84, 38.17], [0.08, 3.87, 38.09], [0.33, 1.67, 38.14], [4.8, 3.66, 36.66], [1.73, 3.83, 36.75], [0.58, 1.63, 32.9], [3.03, 3.89, 35.46], [3.24, 1.83, 35.35], [2.17, 4.17, 33.87], [2.01, 7.8, 53.36], [0.34, 5.82, 52.39], [3.08, 7.89, 51.97], [3.45, 5.76, 52.02], [1.87, 7.81, 50.58], [4.96, 7.79, 50.83], [3.21, 5.84, 49.25], [0.15, 7.95, 49.31], [0.33, 5.74, 49.29], [4.78, 7.81, 47.92], [1.84, 7.8, 47.9], [0.22, 5.84, 46.51], [3.08, 7.95, 46.51], [3.28, 5.75, 46.51], [1.83, 7.81, 45.11], [4.79, 7.8, 45.1], [3.18, 5.84, 43.7], [0.13, 7.95, 43.7], [0.33, 5.75, 43.7], [4.78, 7.81, 42.31], [1.84, 7.8, 42.3], [0.22, 5.84, 40.9], [3.08, 7.95, 40.9], [3.28, 5.75, 40.9], [1.79, 7.82, 39.55], [4.74, 7.83, 39.49], [3.14, 5.86, 38.21], [0.12, 7.95, 38.09], [0.21, 5.74, 38.13], [4.8, 7.89, 36.67], [1.77, 7.71, 36.83], [0.18, 5.76, 35.18], [3.03, 7.78, 35.43], [3.52, 5.71, 35.6], [1.96, 7.24, 34.08], [2.01, 11.86, 53.36], [0.34, 9.89, 52.39], [3.08, 11.95, 51.97], [3.45, 9.82, 52.02], [1.87, 11.88, 50.58], [4.96, 11.86, 50.83], [3.21, 9.9, 49.25], [0.15, 12.01, 49.31], [0.33, 9.81, 49.29], [4.78, 11.87, 47.92], [1.84, 11.87, 47.9], [0.22, 9.91, 46.51], [3.08, 12.02, 46.51], [3.28, 9.81, 46.51], [1.83, 11.87, 45.11], [4.79, 11.87, 45.1], [3.18, 9.91, 43.7], [0.13, 12.02, 43.7], [0.33, 9.81, 43.7], [4.78, 11.87, 42.31], [1.84, 11.87, 42.3], [0.22, 9.91, 40.9], [3.08, 12.02, 40.9], [3.28, 9.81, 40.9], [1.81, 11.89, 39.47], [4.77, 11.89, 39.44], [3.16, 9.89, 38.09], [0.23, 12.02, 38.12], [0.33, 9.84, 38.1], [4.74, 11.84, 36.67], [1.68, 11.88, 36.54], [0.22, 9.89, 35.15], [3.28, 12.16, 35.52], [3.0, 9.69, 35.26], [3.74, 11.73, 33.82]], "largest_force_eV_per_A": 0.077}, "notes_on_the_results": {"warnings": ["MgSiAs₂'s bare levels, and so the dipole, are those of its partly filled plane, and may be far from a real surface's. So may the line-up, where the crystals hardly bond.", "KNbO₃'s bare levels, and so the dipole, are those of its partly filled plane, and may be far from a real surface's. So may the line-up, where the crystals hardly bond.", "In r²SCAN's narrower gaps the two crystals' bands overlap, so charge that passes between them may make the offsets too small.", "The joined cell has rearranged, moving an atom of K in KNbO₃ by 2.4 Å, and another search could end elsewhere.", "The crystals have begun to react or mix, and the values include that. These atoms have lost at least half of their shortest bonds to their own crystal, and are bonded to the other: 1 K of KNbO₃ (from O to As)."]}, "run_times": ["structure search with the learned potential PET-MAD and D3 (185 atoms): 1,017 s on 16 vCPUs (AMD EPYC).", "r²SCAN+rVV10 potentials and edges of a bulk crystal in our DFT code, 2 runs (5 to 8 atoms): 8 to 14 s each on 16 vCPUs (Intel Xeon).", "HSE06 band edges of a bulk crystal in our DFT code, 2 runs (5 to 8 atoms): 6 to 16 s each on 16 vCPUs (AMD EPYC).", "r²SCAN+rVV10 relaxation of a slab in our DFT code, 5 runs (80 to 185 atoms): 110 to 1,058 s each on 16 vCPUs (AMD EPYC, Intel Xeon).", "r²SCAN+rVV10 single point of a slab in our DFT code, 5 runs (80 to 185 atoms): 49 to 450 s each on 16 vCPUs (AMD EPYC, Intel Xeon)."]}